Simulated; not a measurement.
{"formula": "Fr2RbAsF6", "space_group": "Fm-3m", "property": "orbital make-up of the electronic states", "method": {"name": "r²SCAN, with Löwdin's projections of the states", "program": "our DFT code", "known_error": "In our tests on 61 crystals, our DFT code and VASP agreed within 0.05 eV on a centre and 1 point on a share nine times in ten, but another choice of orbitals often changes a share by 10 to 60% of itself, and typically moves a centre by 0.1 eV, or by 0.3 for an early metal's d and 0.7 for a metal's p."}, "notes": ["Our DFT code projects the states on free atoms' orbitals, made orthogonal by Löwdin's method, and our own script averages over energy, so counts and shares are approximate.", "A shell's centre is the mean energy of the middle 80% of its filled states, over all its element's atoms, and its marks are the means around their 10% and 90% points. Its count includes its share of the bonds, so a formally empty shell has one too.", "What a shell has below the lowest energy that is counted, as in the 2s bands of N, O and F, is left out, so its count can be short.", "Energies are from the valence-band top, and states are counted down to −12 eV, or −17 for Rb 4p and As 4s. A shell may have gaps between its marks, so its centre is a mean and needn't be a level. Weight in a distant band can pull a mark far out, and the centre too.", "The shares of the highest filled and the lowest empty state are means over any states that are degenerate with them. Those within 0.3 eV can differ, since a flatter band nearby can outweigh that state.", "These states are calculated without spin–orbit coupling, which would split Rb 4p.", "The remaining notes are on the crystal's structure and ground state.", "Nearly all the compounds of Fr from which the hull is built are copies of like elements' compounds, so a missing competing phase is likelier than usual.", "The gap of a halide in r²SCAN is typically 25 to 35% too narrow, by our tests."], "caution": "Some of these results are doubtful; see the notes after them.", "values": {"filled_shells": {"Rb 4p": {"electrons_per_atom": 6.0, "centre_eV": -9.37, "lower_mark_eV": -9.6, "upper_mark_eV": -8.5}, "As 4s": {"electrons_per_atom": 1.8, "centre_eV": -7.24, "lower_mark_eV": -10.4, "upper_mark_eV": -0.1}, "As 4p": {"electrons_per_atom": 1.2, "centre_eV": -5.34, "lower_mark_eV": -6.1, "upper_mark_eV": -5.1}, "F 2p": {"electrons_per_atom": 5.7, "centre_eV": -3.54, "lower_mark_eV": -5.5, "upper_mark_eV": -2.7}}, "shares_within_0.3_eV_of_the_valence_band_top_percent": {"F 2p": 65, "As 4s": 30, "the rest": 5}, "shares_within_0.3_eV_of_the_conduction_band_bottom_percent": {"As 4p": 42, "F 2p": 13, "As 4s": 1, "the rest": 44}, "shares_of_the_highest_filled_state_percent": {"F 2p": 66, "As 4s": 30, "the rest": 4}, "shares_of_the_lowest_empty_state_percent": {"As 4p": 39, "F 2p": 12, "As 4s": 2, "the rest": 47}}, "structure": {"cell": {"a": 9.499}, "sites": [["Fr", "8c", 0.25, 0.25, 0.25], ["Rb", "4a", 0, 0, 0], ["As", "4b", 0.5, 0.5, 0.5], ["F", "24e", 0.283, 0, 0]], "relaxed_in": "r²SCAN", "starting_structure": "a guess, made by putting other elements into another crystal's structure, with its cell estimated from like compounds, by learned potentials and a fit to DFT's volumes"}, "ground_state": {"method": "r²SCAN", "program": "our DFT code", "energy_above_hull_meV_per_atom": 34, "magnetic_order": "none"}, "notes_on_the_results": {"notes": ["The highest energy at which Rb 4p holds most of the states is −9.01 eV, and the next band begins 2.30 eV above that.", "The rest of the states lies in shells that aren't named, such as most elements' outer s, or in no orbital, as between the atoms. At the conduction-band bottom it is so large that the named shells are a poor description. Most metals' empty p shells aren't projected on, so their neighbours' counts and shares take in part of that weight."]}, "run_times": {"this_property": ["Our DFT code, r²SCAN single point with density of states (10 atoms, 5×5×5 k-mesh, 10×10×10 k-mesh for the density of states): 5 s on 16 vCPUs (AMD EPYC)."]}}